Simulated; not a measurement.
{"material": "P4₂/mnm SnO₂(110) on P6₃mc GaN(10-10)", "family": "junctions of semiconductors and insulators", "design": {"substrate": "GaN", "film": "SnO2", "fit": 1}, "method": "One abrupt interface between two stoichiometric slabs in vacuum, at 0 K, with the film strained to the substrate. Indices are on the axes of each space group's standard setting. Each crystal was relaxed beforehand in r²SCAN+rVV10 in VASP. The learned potential PET-MAD ranked its faces and endings, and with D3 chose the arrangement, and but for magnetic metals and some other magnets set the film's thinning and inner displacements and each slab's far face, which DFT holds as they are. r²SCAN+rVV10 in our DFT code (PAW, 480 eV, dipole correction) relaxed up to 6 Å on each side of the interface, and the same atoms of each slab alone, for up to three pairs of endings. The values are those of the pair with the highest work of separation less the cost of its two cuts, which is the potential's less what the bare slabs gain in DFT. Band edges are those of the unstrained bulk crystals in HSE06, plus any spin–orbit shift from r²SCAN in VASP, lined up by the atoms' potentials in each slab's middle, and followed to the interface along any field there.", "check_against_measurements": {"summary": "The valence offsets were compared with published measurements on 103 pairs, whatever face was measured, and the conduction offsets on 40, many of them derived from measured gaps. They were 0.91 and 0.93 eV off (root mean square). Half of the valence offsets were within 0.38 eV, but 19 missed by over 1 eV, and the worst by 3.9 eV. Sorted afterwards, those with a face that is said to be made neutral by a partly filled plane, or with a warning of a field, did no better than predicting no change, and those with a gap of over 6 eV were about 1.2 eV off. The work and the dipole are unchecked. About a fifth of the library was added after this comparison: most of its magnets, ordered alloys and semimetals, every crystal of over 24 atoms, and those with Pr, Nd or a noble gas.", "properties": {"valence offset": {"bar": "missed, with a mean error in a change of 0.92 eV, against a bar of 0.35 and 1.76 for predicting no change", "least_change_taken_as_resolved": "0.95 eV"}, "conduction offset": {"bar": "missed, with a mean error in a change of 0.70 eV, against a bar of 0.35 and 1.42 for predicting no change", "least_change_taken_as_resolved": "0.95 eV"}}}, "warnings": ["Nothing tests how far the two crystals would react in time, or whether this interface could be grown. Other faces, endings or oxygen contents can give very different values."], "substrate": {"formula": "GaN", "space_group": "P6_3mc", "lattice_lengths_A": [3.182, 3.182, 5.183], "face": "(10-10)", "cells_in_the_ending": 1, "outer_planes_before_relaxing": "GaN, GaN at 0.9 Å, GaN at 2.8 Å", "on_the_relaxed_bare_face": "each element's outermost atom lies at a depth of 0.0 Å for N and 0.2 Å for Ga", "hse06_gap_eV": 3.2, "r2scan_rvv10_gap_without_spin_orbit_coupling_eV": 2.32, "spin_orbit_coupling_included": true, "bare_ionisation_energy_eV": 6.54, "bare_electron_affinity_eV": 3.34}, "film": {"formula": "SnO2", "space_group": "P4_2/mnm", "lattice_lengths_A": [4.752, 4.752, 3.205], "face": "(110)", "cells_in_the_ending": 1, "outer_planes_before_relaxing": "O, Sn₂O₂ at 1.3 Å, O at 2.6 Å", "on_the_relaxed_bare_face": "each element's outermost atom lies at a depth of 0.0 Å for O and 1.2 Å for Sn", "note": "The lattice lengths are the unstrained crystal's, and the bare levels the strained film's.", "hse06_gap_eV": 2.85, "r2scan_rvv10_gap_without_spin_orbit_coupling_eV": 1.75, "spin_orbit_coupling_included": true, "bare_ionisation_energy_eV": 9.09, "bare_electron_affinity_eV": 6.24}, "fit": "3 cells of SnO₂(110) on 4 of GaN(10-10), with [001] along [1-210], in 66.0 Å² and 220 atoms; the film is strained by +2.8% and −0.7% in the plane and +0.4% along its normal", "values": {"valence_offset_eV": -1.57, "conduction_offset_eV": -1.92, "work_of_separation_J_per_m2": 1.39, "shortest_distance_across_A": 1.84, "interface_dipole_eV": 0.98, "alignment": "staggered (type II), with the lower conduction edge in SnO₂ and the higher valence edge in GaN"}, "standard_errors": {}, "definitions": {"valence_offset_eV": "The film's valence edge less the substrate's.", "conduction_offset_eV": "The film's conduction edge less the substrate's.", "work_of_separation_J_per_m2": "The energy to part the interface into two relaxed slabs, with the film still strained.", "shortest_distance_across_A": "The shortest distance between an atom of the substrate and one of the film.", "interface_dipole_eV": "How far joining raises the film's levels against the substrate's, from where a common vacuum level puts them."}, "search": ["the learned potential PET-MAD, with D3's dispersion, relaxed 32 placings, and has a work of separation of 1.34 J/m² for this one", "GaN ends, before relaxing and in one cell of its face, in GaN, GaN at 0.9 Å, GaN at 2.8 Å", "SnO₂ ends, before relaxing and in one cell of its face, in O, Sn₂O₂ at 1.3 Å, O at 2.6 Å"], "other_endings": [], "bonding": "shortest distance across 1.84 Å (O–Ga, the film's atom first); contacts within 1.17 times their covalent radii and 0.7 Å of both atoms' shortest: O–Ga 4.5 per nm² at 1.84–1.98 Å, Sn–N 3.0 per nm² at 2.29–2.40 Å", "structure": {"cell_A": [[3.182, 0.0, 0.0], [0.0, 20.731, 0.0], [0.0, 0.0, 51.84]], "symbols": "Ga N Ga N Ga N Ga N Ga N Ga N Ga N Ga N Ga N Ga N Ga N Ga N Ga N Ga N Ga N Ga N Ga N Ga N Ga N Ga N Ga N Ga N Ga N Ga N Ga N Ga N Ga N Ga N Ga N Ga N Ga N Ga N Ga N Ga N Ga N Ga N Ga N Ga N Ga N Ga N Ga N Ga N Ga N Ga N Ga N Ga N Ga N Ga N Ga N Ga N Ga N Ga N Ga N Ga N Ga N Ga N O Sn Sn O O O O Sn Sn O O O O Sn Sn O O O O Sn Sn O O O O Sn Sn O O O O Sn Sn O O O O Sn Sn O O O O Sn Sn O O O O Sn Sn O O O O Sn Sn O O O O Sn Sn O O O O Sn Sn O O O O Sn Sn O O O O Sn Sn O O O O Sn Sn O O O O Sn Sn O O O O Sn Sn O O O O Sn Sn O O O", "substrate_atoms": 112, "positions_from_the_learned_potential_A": [[3.18, 5.01, 7.01], [0.0, 3.22, 6.74], [1.59, 2.61, 7.55], [1.59, 0.66, 7.62], [1.59, 5.16, 9.52], [1.59, 3.22, 9.47], [0.0, 2.61, 10.38], [3.18, 0.65, 10.39], [3.18, 5.18, 12.23], [3.18, 3.23, 12.23], [1.59, 2.59, 13.14], [1.59, 0.64, 13.14], [1.59, 5.18, 14.98], [1.59, 3.23, 14.98], [0.0, 2.59, 15.9], [0.0, 0.64, 15.9], [3.18, 5.18, 17.74], [3.18, 3.23, 17.74], [1.59, 2.59, 18.66], [1.59, 0.64, 18.66], [1.59, 5.13, 20.45], [1.59, 3.18, 20.5], [3.18, 2.57, 21.45], [3.18, 0.63, 21.6], [0.0, 5.28, 23.17], [3.18, 3.35, 23.23], [1.59, 2.86, 24.17], [1.59, 0.93, 24.54], [3.18, 10.2, 7.01], [0.0, 8.41, 6.74], [1.59, 7.79, 7.55], [1.59, 5.84, 7.62], [1.59, 10.35, 9.52], [1.59, 8.41, 9.47], [0.0, 7.79, 10.38], [3.18, 5.83, 10.39], [3.18, 10.37, 12.23], [3.18, 8.41, 12.23], [1.59, 7.77, 13.14], [1.59, 5.82, 13.14], [1.59, 10.37, 14.98], [1.59, 8.41, 14.98], [0.0, 7.77, 15.9], [0.0, 5.82, 15.9], [3.18, 10.37, 17.74], [3.18, 8.41, 17.74], [1.59, 7.77, 18.66], [1.59, 5.82, 18.66], [1.59, 10.38, 20.45], [1.59, 8.43, 20.44], [0.0, 7.71, 21.24], [3.18, 5.79, 21.27], [0.0, 10.32, 23.03], [0.0, 8.43, 23.04], [1.6, 7.76, 23.71], [1.59, 5.99, 23.84], [3.18, 15.38, 7.01], [0.0, 13.59, 6.74], [1.59, 12.97, 7.55], [1.59, 11.02, 7.62], [1.59, 15.53, 9.52], [1.59, 13.59, 9.47], [0.0, 12.97, 10.38], [3.18, 11.01, 10.39], [3.18, 15.55, 12.23], [3.18, 13.6, 12.23], [1.59, 12.96, 13.14], [1.59, 11.0, 13.14], [1.59, 15.55, 14.98], [1.59, 13.6, 14.98], [0.0, 12.96, 15.9], [0.0, 11.0, 15.9], [3.18, 15.55, 17.74], [3.18, 13.6, 17.74], [1.59, 12.96, 18.66], [1.59, 11.0, 18.66], [1.59, 15.6, 20.57], [1.59, 13.65, 20.49], [0.0, 12.98, 21.37], [0.0, 11.05, 21.23], [3.18, 15.45, 23.45], [0.0, 13.51, 23.28], [1.59, 12.66, 23.98], [1.59, 10.81, 23.76], [3.18, 20.56, 7.01], [0.0, 18.77, 6.74], [1.59, 18.15, 7.55], [1.59, 16.21, 7.62], [1.59, 20.71, 9.52], [1.59, 18.77, 9.47], [0.0, 18.15, 10.38], [3.18, 16.19, 10.39], [3.18, 20.73, 12.23], [3.18, 18.78, 12.23], [1.59, 18.14, 13.14], [1.59, 16.19, 13.14], [1.59, 20.73, 14.98], [1.59, 18.78, 14.98], [0.0, 18.14, 15.9], [0.0, 16.19, 15.9], [3.18, 20.73, 17.74], [3.18, 18.78, 17.74], [1.59, 18.14, 18.66], [1.59, 16.19, 18.66], [1.59, 0.02, 20.6], [1.59, 18.78, 20.52], [3.18, 18.18, 21.48], [3.18, 16.2, 21.55], [3.18, 0.12, 23.61], [3.18, 18.82, 23.35], [1.59, 17.99, 24.14], [1.59, 16.03, 24.43], [1.59, 8.3, 45.1], [1.59, 11.75, 43.68], [3.18, 8.3, 43.92], [3.18, 13.02, 43.93], [3.18, 10.48, 43.93], [1.59, 8.3, 42.49], [1.59, 11.75, 41.67], [1.59, 15.21, 40.43], [3.18, 11.75, 40.35], [3.18, 9.65, 40.39], [3.18, 13.85, 40.39], [1.59, 11.75, 39.09], [1.59, 15.21, 38.33], [1.59, 11.76, 37.03], [3.18, 15.21, 37.03], [3.18, 13.09, 37.03], [3.18, 10.42, 37.03], [1.59, 15.21, 35.72], [1.59, 11.76, 34.96], [1.59, 15.21, 33.66], [3.18, 11.76, 33.66], [3.18, 9.64, 33.66], [3.18, 13.87, 33.66], [1.59, 11.75, 32.35], [1.59, 15.21, 31.59], [1.59, 11.76, 30.33], [3.18, 15.23, 30.25], [3.18, 13.09, 30.24], [3.18, 10.4, 30.29], [1.59, 15.23, 28.92], [1.59, 11.71, 28.27], [1.59, 15.38, 26.77], [3.18, 11.94, 27.01], [3.18, 9.67, 26.77], [3.18, 14.08, 26.8], [1.59, 12.29, 25.83], [1.59, 1.39, 45.1], [1.59, 4.84, 43.68], [3.18, 1.39, 43.92], [3.18, 6.11, 43.93], [3.18, 3.56, 43.93], [1.59, 1.39, 42.49], [1.59, 4.84, 41.67], [1.59, 8.3, 40.43], [3.18, 4.84, 40.35], [3.18, 2.74, 40.39], [3.18, 6.94, 40.39], [1.59, 4.84, 39.09], [1.59, 8.3, 38.33], [1.59, 4.84, 37.03], [3.18, 8.3, 37.03], [3.18, 6.18, 37.03], [3.18, 3.51, 37.03], [1.59, 8.3, 35.72], [1.59, 4.85, 34.96], [1.59, 8.3, 33.66], [3.18, 4.84, 33.66], [3.18, 2.72, 33.66], [3.18, 6.96, 33.66], [1.59, 4.84, 32.35], [1.59, 8.3, 31.59], [1.59, 4.84, 30.28], [3.18, 8.3, 30.33], [3.18, 6.2, 30.25], [3.18, 3.52, 30.21], [1.59, 8.3, 28.99], [1.59, 4.89, 28.15], [1.59, 8.32, 26.99], [3.18, 4.59, 26.87], [3.18, 2.5, 26.86], [3.18, 6.99, 26.68], [1.59, 4.16, 25.64], [1.59, 15.21, 45.1], [1.59, 18.66, 43.68], [3.18, 15.21, 43.92], [3.18, 19.93, 43.93], [3.18, 17.39, 43.93], [1.59, 15.21, 42.49], [1.59, 18.66, 41.67], [1.59, 1.39, 40.43], [3.18, 18.66, 40.35], [3.18, 16.56, 40.39], [3.18, 0.03, 40.39], [1.59, 18.66, 39.09], [1.59, 1.39, 38.33], [1.59, 18.67, 37.03], [3.18, 1.39, 37.03], [3.18, 20.0, 37.03], [3.18, 17.33, 37.03], [1.59, 1.39, 35.72], [1.59, 18.67, 34.96], [1.59, 1.39, 33.66], [3.18, 18.67, 33.66], [3.18, 16.55, 33.66], [3.18, 0.05, 33.66], [1.59, 18.66, 32.35], [1.59, 1.39, 31.59], [1.59, 18.66, 30.36], [3.18, 1.36, 30.27], [3.18, 20.0, 30.32], [3.18, 17.32, 30.32], [1.59, 1.37, 28.95], [1.59, 18.63, 28.35], [1.59, 1.18, 26.84], [3.18, 18.66, 27.1], [3.18, 16.65, 26.94], [3.18, 20.67, 27.05], [1.59, 18.76, 25.81]], "relaxed_positions_A": [[3.18, 5.01, 7.01], [0.0, 3.22, 6.74], [1.59, 2.61, 7.55], [1.59, 0.66, 7.62], [1.59, 5.16, 9.52], [1.59, 3.22, 9.47], [0.0, 2.61, 10.38], [3.18, 0.65, 10.39], [3.18, 5.18, 12.23], [3.18, 3.23, 12.23], [1.59, 2.59, 13.14], [1.59, 0.64, 13.14], [1.59, 5.18, 14.98], [1.59, 3.23, 14.98], [0.0, 2.59, 15.9], [0.0, 0.64, 15.9], [3.18, 5.18, 17.74], [3.18, 3.23, 17.74], [1.59, 2.59, 18.66], [1.59, 0.64, 18.66], [1.59, 5.13, 20.45], [1.59, 3.18, 20.5], [3.18, 2.57, 21.44], [3.18, 0.63, 21.6], [-0.0, 5.27, 23.16], [3.18, 3.34, 23.23], [1.59, 2.86, 24.16], [1.59, 0.93, 24.52], [3.18, 10.2, 7.01], [0.0, 8.41, 6.74], [1.59, 7.79, 7.55], [1.59, 5.84, 7.62], [1.59, 10.35, 9.52], [1.59, 8.41, 9.47], [0.0, 7.79, 10.38], [3.18, 5.83, 10.39], [3.18, 10.37, 12.23], [3.18, 8.41, 12.23], [1.59, 7.77, 13.14], [1.59, 5.82, 13.14], [1.59, 10.37, 14.98], [1.59, 8.41, 14.98], [0.0, 7.77, 15.9], [0.0, 5.82, 15.9], [3.18, 10.37, 17.74], [3.18, 8.41, 17.74], [1.59, 7.77, 18.66], [1.59, 5.82, 18.66], [1.59, 10.36, 20.44], [1.59, 8.42, 20.46], [-0.0, 7.71, 21.27], [3.18, 5.79, 21.27], [0.0, 10.3, 23.03], [-0.0, 8.42, 23.08], [1.59, 7.79, 23.83], [1.59, 6.0, 23.78], [3.18, 15.38, 7.01], [0.0, 13.59, 6.74], [1.59, 12.97, 7.55], [1.59, 11.02, 7.62], [1.59, 15.53, 9.52], [1.59, 13.59, 9.47], [0.0, 12.97, 10.38], [3.18, 11.01, 10.39], [3.18, 15.55, 12.23], [3.18, 13.6, 12.23], [1.59, 12.96, 13.14], [1.59, 11.0, 13.14], [1.59, 15.55, 14.98], [1.59, 13.6, 14.98], [0.0, 12.96, 15.9], [0.0, 11.0, 15.9], [3.18, 15.55, 17.74], [3.18, 13.6, 17.74], [1.59, 12.96, 18.66], [1.59, 11.0, 18.66], [1.59, 15.59, 20.55], [1.59, 13.64, 20.49], [-0.0, 12.97, 21.37], [-0.0, 11.04, 21.23], [3.18, 15.45, 23.43], [-0.0, 13.52, 23.27], [1.59, 12.68, 23.96], [1.59, 10.83, 23.74], [3.18, 20.56, 7.01], [0.0, 18.77, 6.74], [1.59, 18.15, 7.55], [1.59, 16.21, 7.62], [1.59, 20.71, 9.52], [1.59, 18.77, 9.47], [0.0, 18.15, 10.38], [3.18, 16.19, 10.39], [3.18, 20.73, 12.23], [3.18, 18.78, 12.23], [1.59, 18.14, 13.14], [1.59, 16.19, 13.14], [1.59, 20.73, 14.98], [1.59, 18.78, 14.98], [0.0, 18.14, 15.9], [0.0, 16.19, 15.9], [3.18, 20.73, 17.74], [3.18, 18.78, 17.74], [1.59, 18.14, 18.66], [1.59, 16.19, 18.66], [1.59, 0.02, 20.59], [1.59, 18.78, 20.52], [3.18, 18.18, 21.47], [3.18, 16.2, 21.55], [3.18, 0.12, 23.59], [3.18, 18.81, 23.34], [1.59, 17.99, 24.12], [1.59, 16.03, 24.41], [1.59, 8.28, 45.07], [1.59, 11.73, 43.65], [3.18, 8.28, 43.9], [3.18, 13.01, 43.9], [3.18, 10.46, 43.9], [1.59, 8.28, 42.46], [1.59, 11.74, 41.65], [1.59, 15.19, 40.41], [3.18, 11.73, 40.33], [3.18, 9.63, 40.36], [3.18, 13.84, 40.36], [1.59, 11.74, 39.07], [1.59, 15.19, 38.31], [1.59, 11.74, 37.0], [3.18, 15.19, 37.0], [3.18, 13.07, 37.0], [3.18, 10.4, 37.0], [1.59, 15.19, 35.7], [1.59, 11.74, 34.94], [1.59, 15.19, 33.63], [3.18, 11.74, 33.63], [3.18, 9.62, 33.63], [3.18, 13.86, 33.63], [1.59, 11.74, 32.32], [1.59, 15.19, 31.56], [1.59, 11.74, 30.3], [3.18, 15.21, 30.21], [3.18, 13.07, 30.25], [3.18, 10.38, 30.27], [1.59, 15.21, 28.89], [1.59, 11.71, 28.26], [1.59, 15.37, 26.72], [3.18, 11.89, 26.98], [3.18, 9.66, 26.76], [3.18, 14.07, 26.76], [1.59, 12.26, 25.8], [1.59, 1.37, 45.07], [1.59, 4.82, 43.65], [3.18, 1.37, 43.9], [3.18, 6.1, 43.9], [3.18, 3.55, 43.9], [1.59, 1.37, 42.46], [1.59, 4.83, 41.65], [1.59, 8.28, 40.41], [3.18, 4.82, 40.33], [3.18, 2.72, 40.36], [3.18, 6.93, 40.36], [1.59, 4.83, 39.07], [1.59, 8.28, 38.31], [1.59, 4.83, 37.0], [3.18, 8.28, 37.0], [3.18, 6.16, 37.0], [3.18, 3.49, 37.0], [1.59, 8.28, 35.7], [1.59, 4.83, 34.94], [1.59, 8.28, 33.63], [3.18, 4.83, 33.63], [3.18, 2.71, 33.63], [3.18, 6.95, 33.63], [1.59, 4.83, 32.32], [1.59, 8.28, 31.56], [1.59, 4.82, 30.25], [3.18, 8.28, 30.28], [3.18, 6.18, 30.24], [3.18, 3.49, 30.22], [1.59, 8.28, 28.94], [1.59, 4.82, 28.16], [1.59, 8.28, 26.91], [3.18, 4.62, 26.85], [3.18, 2.5, 26.82], [3.18, 6.89, 26.72], [1.59, 4.2, 25.62], [1.59, 15.19, 45.07], [1.59, 18.64, 43.65], [3.18, 15.19, 43.9], [3.18, 19.92, 43.9], [3.18, 17.37, 43.9], [1.59, 15.19, 42.46], [1.59, 18.65, 41.65], [1.59, 1.37, 40.41], [3.18, 18.64, 40.33], [3.18, 16.54, 40.36], [3.18, 0.02, 40.36], [1.59, 18.65, 39.07], [1.59, 1.37, 38.31], [1.59, 18.65, 37.0], [3.18, 1.37, 37.0], [3.18, 19.98, 37.0], [3.18, 17.31, 37.0], [1.59, 1.37, 35.7], [1.59, 18.65, 34.94], [1.59, 1.37, 33.63], [3.18, 18.65, 33.63], [3.18, 16.53, 33.63], [3.18, 0.04, 33.63], [1.59, 18.65, 32.32], [1.59, 1.37, 31.56], [1.59, 18.64, 30.33], [3.18, 1.35, 30.23], [3.18, 19.98, 30.3], [3.18, 17.31, 30.31], [1.59, 1.36, 28.92], [1.59, 18.63, 28.33], [1.59, 1.18, 26.8], [3.18, 18.66, 27.08], [3.18, 16.65, 26.92], [3.18, 20.67, 27.04], [1.59, 18.76, 25.8]], "largest_force_eV_per_A": 0.032}, "run_times": ["structure search with the learned potential PET-MAD and D3 (220 atoms): 394 s on 16 vCPUs (AMD EPYC).", "r²SCAN+rVV10 potentials and edges of a bulk crystal in our DFT code, 2 runs (4 to 6 atoms): 6 s each on 16 vCPUs (Intel Xeon).", "HSE06 band edges of a bulk crystal in our DFT code, 2 runs (4 to 6 atoms): 5 to 9 s each on 16 vCPUs (AMD EPYC, Intel Xeon).", "r²SCAN+rVV10 relaxation of a slab in our DFT code, 3 runs (108 to 220 atoms): 110 to 1,579 s each on 16 vCPUs (AMD EPYC).", "r²SCAN+rVV10 single point of a slab in our DFT code (220 atoms): 246 s on 60 vCPUs (AMD EPYC).", "r²SCAN+rVV10 single point of a slab in our DFT code, 2 runs (108 to 112 atoms): 76 to 135 s each on 16 vCPUs (AMD EPYC, Intel Xeon)."]}